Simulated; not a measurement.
{"title": "F dissolved in NbC, between its sites and at its vacancies", "series": ["F in conducting carbides, at vacancies", "F in conducting carbides, between the sites", "Light impurities in NbC, at C vacancies", "Light impurities in NbC, at Nb vacancies", "Light impurities in NbC, between the sites"], "method": "Plane-wave PAW DFT in VASP 6.6.1, in a neutral periodic cell of the ideal crystal, of fixed size, with no spin–orbit coupling. The supercells have no spin, though PBEsol tested the guest's main structures for a moment. The learned potentials PET-OMat-S 1.0 and PET-MAD-S 1.6 proposed structures and shaped the optimiser's steps, and give none of the values. r²SCAN relaxed them with quicker settings: a coarse 2×2×2 k-mesh, a smearing of 0.2 eV, a cutoff of 400 eV, and softer PAW datasets, some with fewer semicore shells. Those also gave the guest's force constants, by central differences with the host held still. Its final energies are single points at 500 eV, with the recommended or harder datasets, on a 5×5×5 mesh in the coarse mesh's density (Harris's energy), extrapolated from a smearing of 0.1 eV to none. For those each structure was given any symmetry that it had within 0.1 Å, and stretched to those datasets' lattice, which was relaxed at 800 eV. r²SCAN+rVV10, PBEsol and RPBE gave single points at those structures on the coarse mesh, stretched to each one's own lattice (for r²SCAN+rVV10 only to first order, by the pressure), and take r²SCAN's correction for the mesh and its force constants. Each relaxed its own gases and elements.", "search": "Each potential relaxed the guest from starts all over the crystal and within 2.8 Å of each vacancy, and shook the lowest forms. Forms with a neighbour of another element in the vacancy, and the guest at that neighbour's site, were also sought. r²SCAN screened the unlike low ones by single points, and relaxed the likeliest. A lower form can be missed, and the guest meets no other defect or guest. Twenty random cases were searched again, harder and from another seed but with the same potentials. They gave no lower interstitial, and one trap that was 0.04 eV lower. ", "definitions": "A solution energy is that of putting one guest atom in the crystal, in the lowest form found, and is positive where that costs energy. It's static unless it has the zero-point energies, of the guest and the gas alone. At a vacancy the guest may take the empty site or lie beside it, and the removed atom joins its own pure element (diamond; body-centred cubic Nb), so those energies are lower in a crystal that is poor in that element, and the sites are not for one equilibrium. A binding energy is that gained when an interstitial guest meets a vacancy that is already there. A solubility is the guests per host atom in equilibrium with 1 bar of each named gas, for an ideal gas and guests that don't meet. Above about −2 it only says how far the guest's activity must fall for the solution to be dilute, and any compound that the guest forms with the host would cap it. Values at a temperature count the guest's own harmonic vibrations and its equivalent places, but not the host's vibrations, expansion, melting or changes of phase, which can be worth a decade or two. A relaxation volume is the defect's swelling of the crystal at a fixed shape: the rise in the cell's pressure times its volume, over the bulk modulus for an even scaling of the perfect crystal. A free crystal's can differ much where the crystal is anisotropic or its atoms shift under pressure, and a small one even in sign. The strain energy is roughly what the even swelling would release, and hasn't been taken off.", "known_errors": "We found no sound measurement for this sort of guest and host, so these values are unchecked. In tests, a still finer mesh moved solution and binding energies by up to 0.07 eV (6%) in eight cases, harder datasets at 600 eV by up to 0.04 eV (1%) in six, and a self-consistent density moved five solution energies by up to 0.03 eV (1%). Seventeen metals' vacancies were within 3% of a second program's. The fine mesh's own correction can be 0.6 eV (20 to 60%), so the other methods, which borrow it, aren't wholly independent. The cell's size wasn't tested. Relaxation volumes come from the coarse mesh, and were up to 12% off for five interstitials, and probably about 20% for copper's vacancy, though one doubtful test gave 50%.", "host": {"name": "NbC", "structure": "rock salt", "space_group": "Fm-3m (225)", "r²SCAN lattice constants, Å": [4.479, 4.479, 4.479], "r²SCAN bulk modulus, under a uniform stretch with no relaxation, GPa": 312, "supercell": "128 sites, about 13 Å or more from their images", "formation energy, eV per atom": {"r²SCAN": -0.69, "r²SCAN+rVV10": -0.7, "PBEsol": -0.64, "RPBE": -0.61}, "r²SCAN mean Bader charges, e": {"Nb": 1.81, "C": -1.81}}, "forms": {"as an interstitial": {"solution energy, eV": {"from F₂ gas": {"static": {"r²SCAN": 1.25, "r²SCAN+rVV10": 1.25, "PBEsol": 1.61, "RPBE": 1.77}, "with zero-point energies": {"r²SCAN": 1.27, "r²SCAN+rVV10": 1.27, "PBEsol": 1.62, "RPBE": 1.79}}, "from HF, leaving H₂": {"static": {"r²SCAN": 4.08, "r²SCAN+rVV10": 4.07, "PBEsol": 4.41, "RPBE": 4.46}, "with zero-point energies": {"r²SCAN": 4.01, "r²SCAN+rVV10": 4.01, "PBEsol": 4.34, "RPBE": 4.4}}}, "agreement": "r²SCAN, r²SCAN+rVV10, PBEsol and RPBE put the static solution energy from F₂ gas from 1.25 to 1.77 eV, a spread of 42% of r²SCAN's value.", "log₁₀ of the solubility in this form": {"under F₂": {"100 °C": {"r²SCAN": -20.2, "r²SCAN+rVV10": -20.2, "PBEsol": -24.9, "RPBE": -27.2}, "400 °C": {"r²SCAN": -12.4, "r²SCAN+rVV10": -12.4, "PBEsol": -15.1, "RPBE": -16.4}, "800 °C": {"r²SCAN": -8.7, "r²SCAN+rVV10": -8.7, "PBEsol": -10.5, "RPBE": -11.2}}, "under HF and H₂": {"100 °C": {"r²SCAN": -57.6, "r²SCAN+rVV10": -57.5, "PBEsol": -62.1, "RPBE": -62.9}, "400 °C": {"r²SCAN": -33.3, "r²SCAN+rVV10": -33.3, "PBEsol": -35.9, "RPBE": -36.3}, "800 °C": {"r²SCAN": -21.9, "r²SCAN+rVV10": -21.9, "PBEsol": -23.6, "RPBE": -23.9}}}, "r²SCAN's lowest form": {"form": "The guest is on a site of C, 0.35 Å from its centre. An atom of C (2.5 Å from the guest) lies off the sites, or shares one.", "guest's nearest atoms' distances, Å": {"Nb": [2.3, 2.3, 2.32, 2.63, 2.63, 2.74], "C": [2.52, 2.9, 2.91, 2.91]}, "guest's Bader charge, e": -0.89, "guest's Bader volume, Å³": 9.7, "quanta of the guest's vibrations, meV": [29, 31, 39], "relaxation volume, Å³": 11.8, "strain energy of the fixed cell, eV": 0.09, "atoms around the guest (x y z from it, Å)": "Nb -0.19 -2.28 0.20; Nb -0.19 0.20 -2.28; Nb 2.30 0.21 0.21; C -1.74 1.29 1.29; Nb -0.14 0.27 2.61; Nb -0.14 2.61 0.27; Nb -2.74 0.00 0.00; C -0.18 -2.05 -2.05; C 2.06 -2.04 0.20; C 2.06 0.20 -2.04; C -0.19 2.43 -2.00; C -0.19 -2.00 2.43; C 2.07 0.21 2.45; C 2.07 2.45 0.21; C -2.45 0.18 -2.11; C -2.45 -2.11 0.18; C -2.41 2.29 0.36; C -2.41 0.36 2.29"}, "other low forms": [{"static energy over that form, eV": {"r²SCAN": 0.07, "r²SCAN+rVV10": 0.08, "PBEsol": 0.25, "RPBE": 0.16}, "in r²SCAN": {"form": "The guest is on a site of C, 0.42 Å from its centre. An atom of C (2.5 Å from the guest) lies off the sites, or shares one.", "guest's nearest atoms' distances, Å": {"Nb": [2.27, 2.27, 2.29, 2.59, 2.77, 2.77], "C": [2.46, 2.82, 2.87, 2.87]}, "guest's Bader charge, e": -0.88, "guest's Bader volume, Å³": 9.5, "quanta of the guest's vibrations, meV": [32, 34, 42], "relaxation volume, Å³": 12.8, "strain energy of the fixed cell, eV": 0.11, "atoms around the guest (x y z from it, Å)": "Nb -0.27 -2.24 0.21; Nb 2.24 0.27 0.21; Nb -0.26 0.26 -2.26; C -1.59 1.59 1.00; Nb -0.39 0.39 2.53; Nb -2.76 0.10 0.13; Nb -0.10 2.76 0.13; C 1.99 -1.99 0.19; C -0.26 -1.99 -2.05; C 1.99 0.26 -2.05; C 1.94 0.27 2.42; C -0.27 -1.94 2.42; C 2.04 2.52 0.19; C -2.52 -2.04 0.19; C -2.51 0.25 -2.05; C -0.25 2.51 -2.05; Nb 1.96 -1.96 -2.02; C -2.45 2.45 0.28"}}]}, "at the C vacancy": {"lone vacancy's formation energy, eV": {"r²SCAN": 0.19, "RPBE": 0.03}, "solution energy, with the making of the vacancy, eV": {"from F₂ gas": {"static": {"r²SCAN": -2.67, "r²SCAN+rVV10": -2.67, "PBEsol": -2.13, "RPBE": -1.98}, "with zero-point energies": {"r²SCAN": -2.66, "r²SCAN+rVV10": -2.67, "PBEsol": -2.13, "RPBE": -1.97}}, "from HF, leaving H₂": {"static": {"r²SCAN": 0.16, "r²SCAN+rVV10": 0.15, "PBEsol": 0.67, "RPBE": 0.72}, "with zero-point energies": {"r²SCAN": 0.08, "r²SCAN+rVV10": 0.07, "PBEsol": 0.59, "RPBE": 0.65}}}, "binding energy, eV": {"static": {"r²SCAN": 4.11, "r²SCAN+rVV10": 4.2, "PBEsol": 3.88, "RPBE": 3.78}, "with zero-point energies": {"r²SCAN": 4.12, "r²SCAN+rVV10": 4.21, "PBEsol": 3.89, "RPBE": 3.79}}, "log₁₀ of the vacancies per host atom that would trap half of the guests": {"100 °C": {"r²SCAN": -54.7, "r²SCAN+rVV10": -55.9, "PBEsol": -51.7, "RPBE": -50.2}, "400 °C": {"r²SCAN": -29.9, "r²SCAN+rVV10": -30.6, "PBEsol": -28.3, "RPBE": -27.5}, "800 °C": {"r²SCAN": -18.4, "r²SCAN+rVV10": -18.8, "PBEsol": -17.4, "RPBE": -16.9}}, "in r²SCAN": {"form": "The guest is on a site of C, 0.0 Å from its centre.", "guest's nearest atoms' distances, Å": {"Nb": [2.47, 2.47, 2.47, 2.47, 2.47, 2.47], "C": [3.17, 3.17, 3.17, 3.17, 3.17, 3.17, 3.17, 3.17, 3.17, 3.17, 3.17, 3.17]}, "guest's Bader charge, e": -0.91, "guest's Bader volume, Å³": 10.2, "quanta of the guest's vibrations, meV": [26, 26, 26], "relaxation volume, Å³": 4.8, "strain energy of the fixed cell, eV": 0.02, "atoms around the guest (x y z from it, Å)": "Nb -2.47 0.00 0.00; Nb 0.00 -2.47 0.00; Nb 0.00 0.00 2.47; Nb 0.00 0.00 -2.47; Nb 0.00 2.47 0.00; Nb 2.47 0.00 0.00; C 0.00 2.24 2.24; C 0.00 -2.24 -2.24; C 2.24 0.00 2.24; C 2.24 -2.24 0.00; C -2.24 0.00 -2.24; C -2.24 2.24 0.00; C 2.24 2.24 0.00; C 2.24 0.00 -2.24; C 0.00 2.24 -2.24; C -2.24 -2.24 0.00; C -2.24 0.00 2.24; C 0.00 -2.24 2.24"}}, "at the Nb vacancy": {"lone vacancy's formation energy, eV": {"r²SCAN": 4.51, "r²SCAN+rVV10": 4.71, "PBEsol": 5.09, "RPBE": 4.35}, "solution energy, with the making of the vacancy, eV": {"from F₂ gas": {"static": {"r²SCAN": 2.25, "r²SCAN+rVV10": 2.36, "PBEsol": 2.81, "RPBE": 2.54}, "with zero-point energies": {"r²SCAN": 2.27, "r²SCAN+rVV10": 2.38, "PBEsol": 2.83, "RPBE": 2.55}}, "from HF, leaving H₂": {"static": {"r²SCAN": 5.08, "r²SCAN+rVV10": 5.18, "PBEsol": 5.61, "RPBE": 5.23}, "with zero-point energies": {"r²SCAN": 5.01, "r²SCAN+rVV10": 5.11, "PBEsol": 5.54, "RPBE": 5.17}}}, "binding energy, eV": {"static": {"r²SCAN": 3.51, "r²SCAN+rVV10": 3.6, "PBEsol": 3.89, "RPBE": 3.58}, "with zero-point energies": {"r²SCAN": 3.51, "r²SCAN+rVV10": 3.61, "PBEsol": 3.89, "RPBE": 3.58}}, "agreement": "r²SCAN, r²SCAN+rVV10, PBEsol and RPBE put the static binding energy from 3.51 to 3.89 eV, a spread of 11% of r²SCAN's value.", "log₁₀ of the vacancies per host atom that would trap half of the guests": {"100 °C": {"r²SCAN": -47.8, "r²SCAN+rVV10": -49.0, "PBEsol": -52.9, "RPBE": -48.7}, "400 °C": {"r²SCAN": -26.6, "r²SCAN+rVV10": -27.3, "PBEsol": -29.5, "RPBE": -27.2}, "800 °C": {"r²SCAN": -16.8, "r²SCAN+rVV10": -17.2, "PBEsol": -18.7, "RPBE": -17.2}}, "in r²SCAN": {"form": "The guest is on a site of C, 0.08 Å from its centre. Site with no atom of its own within 0.7 Å: Nb (2.3 Å from the guest). An atom of C (3.0 Å from the guest) lies off the sites, or shares one.", "guest's nearest atoms' distances, Å": {"Nb": [2.39, 2.44, 2.44, 2.46, 2.46], "C": [2.96, 2.96, 2.98, 3.1, 3.1, 3.1, 3.1]}, "guest's Bader charge, e": -0.86, "guest's Bader volume, Å³": 10.6, "quanta of the guest's vibrations, meV": [29, 29, 31], "relaxation volume, Å³": 0.7, "strain energy of the fixed cell, eV": 0.0, "atoms around the guest (x y z from it, Å)": "Nb 2.39 0.01 0.01; Nb -0.16 -2.43 0.01; Nb -0.16 0.01 -2.43; Nb -0.14 0.02 2.45; Nb -0.14 2.45 0.02; C -2.32 1.84 0.03; C -2.32 0.03 1.84; C -2.87 0.57 0.57; C 2.13 0.02 2.25; C 2.13 2.25 0.02; C 2.16 -2.23 0.01; C 2.16 0.01 -2.23; C -0.09 -2.23 -2.23; C -0.09 2.25 -2.22; C -0.09 -2.22 2.25; C -0.08 2.26 2.26; C -2.32 0.01 -2.31; C -2.32 -2.31 0.01"}}}, "run_times": ["a perfect crystal, relaxed in r²SCAN in VASP, 4 runs (1 to 2 atoms): 56 to 140 s each on 32 vCPUs (AMD EPYC, Intel Xeon).", "a perfect crystal, relaxed in PBEsol in VASP, 3 runs (1 to 2 atoms): 43 to 53 s each on 32 vCPUs (AMD EPYC, Intel Xeon).", "a perfect crystal, relaxed in RPBE in VASP, 3 runs (1 to 2 atoms): 35 to 64 s each on 32 vCPUs (AMD EPYC, Intel Xeon).", "a perfect crystal, relaxed in r²SCAN+rVV10 in VASP, 3 runs (1 to 2 atoms): 68 to 127 s each on 32 vCPUs (AMD EPYC).", "a reference gas, relaxed in r²SCAN in VASP, with its vibrations, 3 runs (2 atoms): 197 to 355 s each on 16 vCPUs (AMD EPYC, Intel Xeon).", "a reference gas, relaxed in PBEsol in VASP, with its vibrations, 3 runs (2 atoms): 142 to 195 s each on 16 vCPUs (AMD EPYC, Intel Xeon).", "a reference gas, relaxed in RPBE in VASP, with its vibrations, 3 runs (2 atoms): 90 to 153 s each on 16 vCPUs (AMD EPYC).", "a reference gas, relaxed in r²SCAN+rVV10 in VASP, with its vibrations, 3 runs (2 atoms): 550 to 829 s each on 16 vCPUs (AMD EPYC).", "single points in r²SCAN and r²SCAN+rVV10 in VASP, with Bader charges by critic2, and r²SCAN's levels on the fine mesh, 10 runs (127 to 129 atoms): 2,952 to 10,210 s each on 32 vCPUs (AMD EPYC, Intel Xeon).", "a PBEsol single point in VASP, on the coarse mesh, 10 runs (127 to 129 atoms): 1,039 to 1,615 s each on 16 vCPUs (AMD EPYC, Intel Xeon).", "a RPBE single point in VASP, on the coarse mesh, 10 runs (127 to 129 atoms): 1,152 to 2,180 s each on 16 vCPUs (AMD EPYC, Intel Xeon).", "a search for forms and paths with the learned potential PET-OMat-S 1.0, which only proposes structures (129 atoms): 1,726 s on 8 vCPUs (AMD EPYC).", "a search for forms and paths with the learned potential PET-MAD-S 1.6, which only proposes structures (129 atoms): 4,767 s on 8 vCPUs (Intel Xeon).", "the choice of the next runs, with any further paths from the learned potential PET-OMat-S 1.0, 12 runs: 2 to 41 s each on 4 vCPUs (AMD EPYC, Intel Xeon).", "a r²SCAN single point in VASP, to screen a proposed structure, 40 runs (127 to 129 atoms): 598 to 1,507 s each on 16 vCPUs (AMD EPYC, Intel Xeon).", "a r²SCAN relaxation in VASP, with the guest's force constants, 8 runs (128 to 129 atoms): 2,243 to 6,331 s each on 32 vCPUs (AMD EPYC, Intel Xeon).", "a r²SCAN search for a saddle in VASP, with the guest's force constants and a descent to its ends, 8 runs (129 atoms): 1,635 to 9,659 s each on 32 vCPUs (AMD EPYC, Intel Xeon).", "a r²SCAN search for a saddle in VASP, from an elastic band, with the guest's force constants and a descent to its ends, 2 runs (129 atoms): 10,761 to 27,378 s each on 32 vCPUs (AMD EPYC, Intel Xeon).", "PBEsol single points in VASP, with and without spin, 4 runs (128 to 129 atoms): 2,175 to 2,546 s each on 16 vCPUs (AMD EPYC).", "a search for single sites' forms with the learned potential PET-MAD-S 1.6, which only proposes structures, 2 runs (127 atoms): 446 to 506 s each on 4 vCPUs (Intel Xeon).", "a search for single sites' forms with the learned potential PET-OMat-S 1.0, which only proposes structures, 2 runs (127 atoms): 286 to 416 s each on 4 vCPUs (Intel Xeon).", "a r²SCAN relaxation in VASP, 2 runs (127 atoms): 3,131 to 4,666 s each on 32 vCPUs (Intel Xeon).", "a search for the guest's forms at a vacancy with the learned potential PET-OMat-S 1.0, which only proposes structures, 4 runs (128 atoms): 176 to 241 s each on 8 vCPUs (AMD EPYC).", "a search for the guest's forms at a vacancy with the learned potential PET-MAD-S 1.6, which only proposes structures, 2 runs (128 atoms): 145 to 246 s each on 8 vCPUs (Intel Xeon)."]}